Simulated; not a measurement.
{"material": "P4₂/mnm TaO₂(100) on P4/nmm ThOTe(001)", "family": "metals on semiconductors and insulators", "design": {"substrate": "ThOTe", "film": "TaO2", "fit": 1}, "method": "One abrupt interface between two stoichiometric slabs in vacuum, at 0 K, with the film strained to the substrate. Indices are on the axes of each space group's standard setting. Each crystal was relaxed beforehand in r²SCAN+rVV10 in VASP. The learned potential PET-MAD ranked its faces and endings, and with D3 chose the arrangement, and but for magnetic metals and some other magnets set the film's thinning and inner displacements and each slab's far face, which DFT holds as they are. r²SCAN+rVV10 in our DFT code (PAW, 480 eV, dipole correction) relaxed up to 6 Å on each side of the interface, and the same atoms of each slab alone, for up to three pairs of endings. The values are those of the pair with the highest work of separation less the cost of its two cuts, which is the potential's less what the bare slabs gain in DFT. Band edges are those of the unstrained bulk crystals in HSE06, plus any spin–orbit shift from r²SCAN in VASP, lined up by the atoms' potentials in each slab's middle, and followed to the interface along any field there.", "check_against_measurements": {"summary": "The barriers were compared with published measurements on 249 pairs, whatever face was measured and with a pair's two barriers related by its measured gap, and were 0.45 eV off for electrons and 0.53 for holes (root mean square), with the largest misses on wide gaps. Their differences between two substrates under one metal beat predicting none, though for electrons only narrowly without the gaps of over 5 eV, but those between two metals on one substrate didn't: they were 0.44 eV off against 0.38, though 70% of those measured at 0.2 eV or more had the right sign. The works were compared with those of 62 pairs, mostly from liquid drops on ceramics or glass and then raised by 28% (the median by which the solid metals' calculated surface energies exceed their liquids' measured surface tensions), and were 0.76 J/m² too high on average, most of all on nitrides, SiC and diamond, and their differences were worse than predicting none (1.04 against 0.54 J/m²). The dipole is unchecked. Where two metals' barriers were calculated to differ by 0.65 eV or more, the measured difference was typically a third of that, so a ranking of metals is the calculation's, and may not hold in real contacts. The 25 electron barriers that were calculated at 0.6 eV or less, with 1.5 eV or more for holes, were 0.5 eV too low on average. About a fifth of the library was added after this comparison: most of its magnets, ordered alloys and semimetals, every crystal of over 24 atoms, and those with Pr, Nd or a noble gas. Eleven electron barriers with those metals, seven of them Cr's, were then 0.77 eV off, or 0.43 without Cr on BN, which was 2.2 eV too low. Three more were stopped unfinished.", "properties": {"electron barrier": {"bar": "missed, with an error in a change of substrate of 0.63 eV, against a bar of 0.40 and 1.31 for predicting no change", "least_change_taken_as_resolved": "0.65 eV"}, "hole barrier": {"bar": "missed, with an error in a change of substrate of 0.80 eV, against a bar of 0.40 and 1.71 for predicting no change", "least_change_taken_as_resolved": "0.8 eV"}}, "failed": {"a barrier's change between two metals on one substrate": "an error of 0.44 eV, against a bar of 0.40 and 0.38 for predicting no change", "work of separation": "an error in a change of 1.04 J/m², against a bar of 0.45 and 0.54 for predicting no change"}}, "known_limit": "Against measurements of liquid metals on crystals with a gap, this method's works of separation did worse than predicting no change. They are those of ideal, clean faces, and can be many times the measured ones, above all on diamond, SiC and nitrides.", "warnings": ["Nothing tests how far the two crystals would react in time, or whether this interface could be grown. Other faces, endings or oxygen contents can give very different values."], "caution": "Some of these results are doubtful; see the notes after them.", "substrate": {"formula": "ThOTe", "space_group": "P4/nmm", "lattice_lengths_A": [4.131, 4.131, 7.666], "face": "(001)", "cells_in_the_ending": 1, "outer_planes_before_relaxing": "Te, Th at 1.5 Å, O₂ at 2.8 Å", "on_the_relaxed_bare_face": "each element's outermost atom lies at a depth of 0.0 Å for Te, 1.6 Å for Th and 2.9 Å for O", "hse06_gap_eV": 0.54, "r2scan_rvv10_gap_without_spin_orbit_coupling_eV": 0.61, "spin_orbit_coupling_included": true, "bare_ionisation_energy_eV": 5.44, "bare_electron_affinity_eV": 4.9}, "film": {"formula": "TaO2", "space_group": "P4_2/mnm", "lattice_lengths_A": [4.948, 4.948, 2.853], "face": "(100)", "cells_in_the_ending": 1, "outer_planes_before_relaxing": "O, Ta at 1.1 Å, O at 2.1 Å, O at 2.5 Å", "on_the_relaxed_bare_face": "each element's outermost atom lies at a depth of 0.0 Å for O and 1.3 Å for Ta", "note": "The lattice lengths are the unstrained crystal's, and the bare levels the strained film's.", "bare_work_function_eV": 4.66}, "fit": "6 cells of TaO₂(100) on 5 of ThOTe(001), with [01-1] along [110], in 85.3 Å² and 180 atoms; the film is strained by +2.3% and −1.5% in the plane and −0.5% along its normal", "values": {"electron_barrier_eV": -0.09, "hole_barrier_eV": 0.63, "work_of_separation_J_per_m2": 0.23, "shortest_distance_across_A": 3.2, "interface_dipole_eV": -0.14}, "standard_errors": {"electron_barrier_eV": 0.2, "hole_barrier_eV": 0.2, "interface_dipole_eV": 0.2}, "definitions": {"electron_barrier_eV": "The substrate's conduction edge less the Fermi level.", "hole_barrier_eV": "The Fermi level less the substrate's valence edge.", "work_of_separation_J_per_m2": "The energy to part the interface into two relaxed slabs, with the film still strained.", "shortest_distance_across_A": "The shortest distance between an atom of the substrate and one of the film.", "interface_dipole_eV": "How far joining raises the film's levels against the substrate's, from where a common vacuum level puts them.", "standard_errors": "Rough allowances for tied endings, a field in a slab, charge in r²SCAN's bands or a semimetal's gap on the k-mesh. They aren't statistical, and leave out the method's own error."}, "search": ["the learned potential PET-MAD, with D3's dispersion, relaxed 32 placings, and has a work of separation of 0.21 J/m² for this one", "ThOTe ends, before relaxing and in one cell of its face, in Te, Th at 1.5 Å, O₂ at 2.8 Å", "TaO₂ ends, before relaxing and in one cell of its face, in O, Ta at 1.1 Å, O at 2.1 Å, O at 2.5 Å"], "other_endings": [], "bonding": "shortest distance across 3.20 Å (O–Te, the film's atom first); contacts within 1.17 times their covalent radii and 0.7 Å of both atoms' shortest: none", "structure": {"cell_A": [[4.131, 4.131, 0.0], [-12.392, 8.261, 0.0], [0.0, 0.0, 50.4]], "symbols": "Te Th O O Th Te Te Th O O Th Te Te Th O O Th Te Te Th O O Th Te Te Th O O Th Te Te Th O O Th Te Te Th O O Th Te Te Th O O Th Te Te Th O O Th Te Te Th O O Th Te Te Th O O Th Te Te Th O O Th Te Te Th O O Th Te Te Th O O Th Te Te Th O O Th Te O Ta O O Ta O O Ta O O Ta O O Ta O O Ta O O Ta O O Ta O O Ta O O Ta O O Ta O O Ta O O Ta O O Ta O O Ta O O Ta O O Ta O O Ta O O Ta O O Ta O O Ta O O Ta O O Ta O O Ta O O Ta O O Ta O O Ta O O Ta O O Ta O O Ta O", "substrate_atoms": 90, "positions_from_the_learned_potential_A": [[-6.2, 8.26, 7.3], [-8.27, 10.33, 8.86], [-8.26, 8.26, 10.1], [-6.2, 10.33, 10.1], [-6.2, 8.26, 11.37], [-8.26, 10.33, 12.83], [-6.2, 8.26, 14.96], [-8.26, 10.33, 16.45], [-8.26, 8.26, 17.73], [-6.2, 10.33, 17.73], [-6.2, 8.26, 19.01], [-8.26, 10.33, 20.5], [-6.2, 8.26, 22.63], [-8.27, 10.34, 24.08], [-8.27, 8.27, 25.33], [-6.21, 10.33, 25.32], [-6.2, 8.26, 26.55], [-8.22, 10.33, 28.12], [-2.07, 4.13, 7.3], [-4.13, 6.2, 8.86], [-4.13, 4.13, 10.1], [-2.07, 6.2, 10.1], [-2.07, 4.13, 11.37], [-4.13, 6.2, 12.83], [-2.07, 4.13, 14.96], [-4.13, 6.2, 16.45], [-4.13, 4.13, 17.73], [-2.07, 6.2, 17.73], [-2.07, 4.13, 19.01], [-4.13, 6.2, 20.5], [-2.07, 4.13, 22.63], [-4.13, 6.18, 24.1], [-4.12, 4.11, 25.39], [-2.06, 6.17, 25.4], [-2.07, 4.13, 26.67], [-4.18, 6.19, 28.14], [-2.07, 8.26, 7.3], [-8.27, 6.2, 8.86], [-4.13, 8.26, 10.1], [-6.2, 6.2, 10.1], [-2.07, 8.26, 11.37], [-8.26, 6.2, 12.83], [-2.07, 8.26, 14.96], [-8.26, 6.2, 16.45], [-4.13, 8.26, 17.73], [-6.2, 6.2, 17.73], [-2.07, 8.26, 19.01], [-8.26, 6.2, 20.5], [-2.07, 8.26, 22.63], [-8.27, 6.19, 24.08], [-4.13, 8.23, 25.34], [-6.19, 6.17, 25.34], [-2.08, 8.26, 26.6], [-8.29, 6.19, 28.04], [-10.33, 8.26, 7.3], [-0.0, 2.06, 8.86], [-8.26, 12.39, 10.1], [2.06, 2.07, 10.1], [-10.33, 8.26, 11.37], [-0.0, 2.07, 12.83], [-10.33, 8.26, 14.96], [-0.0, 2.07, 16.45], [0.0, 0.0, 17.73], [-10.33, 10.33, 17.73], [-10.33, 8.26, 19.01], [-0.0, 2.07, 20.5], [-10.33, 8.26, 22.63], [-0.01, 2.08, 24.11], [-0.01, 0.02, 25.38], [2.06, 2.09, 25.38], [-10.32, 8.26, 26.57], [0.06, 2.07, 28.23], [2.06, 4.13, 7.3], [-0.0, 6.2, 8.86], [-0.0, 4.13, 10.1], [-2.07, 2.07, 10.1], [2.06, 4.13, 11.37], [-0.0, 6.2, 12.83], [2.07, 4.13, 14.96], [-0.0, 6.2, 16.45], [-0.0, 4.13, 17.73], [-2.07, 2.07, 17.73], [2.07, 4.13, 19.01], [-0.0, 6.2, 20.5], [2.07, 4.13, 22.63], [0.0, 6.19, 24.12], [0.0, 4.13, 25.41], [-2.06, 2.07, 25.42], [2.08, 4.14, 26.64], [0.0, 6.2, 28.24], [-1.99, 6.63, 43.1], [-2.02, 5.17, 41.83], [-2.9, 3.47, 41.09], [-0.7, 5.59, 40.53], [-4.07, 3.12, 39.45], [-2.61, 2.03, 38.47], [-1.28, 6.84, 38.08], [-1.99, 5.19, 37.0], [-2.71, 3.54, 35.96], [-0.71, 5.64, 35.57], [-4.0, 3.08, 34.53], [-2.52, 2.07, 33.45], [-1.07, 6.92, 32.9], [-1.93, 5.15, 32.23], [-1.81, 3.85, 30.77], [-6.81, 5.25, 43.1], [-2.71, 7.92, 41.83], [-3.59, 6.23, 41.09], [-5.52, 4.21, 40.53], [-4.76, 5.87, 39.45], [-3.3, 4.78, 38.47], [-6.1, 5.46, 38.08], [-2.68, 7.94, 37.0], [-3.41, 6.28, 35.98], [-5.47, 4.24, 35.52], [-4.74, 5.98, 34.56], [-3.29, 4.83, 33.53], [-5.88, 5.51, 32.94], [-2.65, 7.97, 32.15], [-2.8, 6.45, 31.03], [-8.19, 10.76, 43.1], [-8.22, 9.3, 41.83], [-9.1, 7.6, 41.09], [-6.9, 9.72, 40.53], [-10.27, 7.25, 39.45], [-8.81, 6.16, 38.47], [-7.48, 10.97, 38.08], [-8.18, 9.32, 37.0], [-8.93, 7.65, 35.96], [-6.84, 9.72, 35.5], [-10.25, 7.34, 34.52], [-8.79, 6.16, 33.52], [-7.33, 11.04, 32.88], [-8.08, 9.25, 32.12], [-7.96, 7.87, 30.81], [-7.5, 8.01, 43.1], [-7.53, 6.54, 41.83], [-4.28, 8.98, 41.09], [-6.21, 6.96, 40.53], [-5.45, 8.62, 39.45], [-3.99, 7.53, 38.47], [-6.79, 8.22, 38.08], [-7.5, 6.57, 37.0], [-4.08, 9.06, 35.96], [-6.21, 6.98, 35.58], [-5.38, 8.55, 34.57], [-3.9, 7.57, 33.5], [-6.5, 8.32, 32.92], [-7.44, 6.63, 32.26], [-7.54, 5.13, 30.98], [-0.61, 1.12, 43.1], [3.49, 3.79, 41.83], [-9.78, 10.36, 41.09], [-11.72, 8.34, 40.53], [1.44, 1.74, 39.45], [-9.5, 8.91, 38.47], [0.1, 1.33, 38.08], [3.52, 3.81, 37.0], [-9.62, 10.4, 35.97], [-11.74, 8.31, 35.55], [1.48, 1.61, 34.55], [-9.43, 8.93, 33.46], [0.24, 1.36, 32.92], [3.39, 3.8, 32.31], [-9.23, 10.56, 31.21], [-1.3, 3.88, 43.1], [-1.33, 2.41, 41.83], [1.92, 4.85, 41.09], [-0.01, 2.83, 40.53], [0.75, 4.49, 39.45], [2.21, 3.4, 38.47], [-0.59, 4.08, 38.08], [-1.3, 2.44, 37.0], [2.1, 4.91, 35.98], [0.06, 2.86, 35.5], [0.75, 4.66, 34.57], [2.15, 3.4, 33.66], [-0.3, 4.16, 32.92], [-1.23, 2.57, 32.09], [2.57, 4.99, 31.12]], "relaxed_positions_A": [[-6.2, 8.26, 7.3], [-8.27, 10.33, 8.86], [-8.26, 8.26, 10.1], [-6.2, 10.33, 10.1], [-6.2, 8.26, 11.37], [-8.26, 10.33, 12.83], [-6.2, 8.26, 14.96], [-8.26, 10.33, 16.45], [-8.26, 8.26, 17.73], [-6.2, 10.33, 17.73], [-6.2, 8.26, 19.01], [-8.26, 10.33, 20.5], [-6.2, 8.26, 22.63], [-8.26, 10.33, 24.09], [-8.27, 8.27, 25.35], [-6.21, 10.33, 25.33], [-6.2, 8.25, 26.6], [-8.22, 10.32, 28.18], [-2.07, 4.13, 7.3], [-4.13, 6.2, 8.86], [-4.13, 4.13, 10.1], [-2.07, 6.2, 10.1], [-2.07, 4.13, 11.37], [-4.13, 6.2, 12.83], [-2.07, 4.13, 14.96], [-4.13, 6.2, 16.45], [-4.13, 4.13, 17.73], [-2.07, 6.2, 17.73], [-2.07, 4.13, 19.01], [-4.13, 6.2, 20.5], [-2.07, 4.13, 22.63], [-4.13, 6.18, 24.1], [-4.12, 4.11, 25.4], [-2.06, 6.18, 25.41], [-2.07, 4.13, 26.7], [-4.19, 6.2, 28.21], [-2.07, 8.26, 7.3], [-8.27, 6.2, 8.86], [-4.13, 8.26, 10.1], [-6.2, 6.2, 10.1], [-2.07, 8.26, 11.37], [-8.26, 6.2, 12.83], [-2.07, 8.26, 14.96], [-8.26, 6.2, 16.45], [-4.13, 8.26, 17.73], [-6.2, 6.2, 17.73], [-2.07, 8.26, 19.01], [-8.26, 6.2, 20.5], [-2.07, 8.26, 22.63], [-8.26, 6.19, 24.09], [-4.13, 8.24, 25.35], [-6.19, 6.18, 25.35], [-2.08, 8.26, 26.64], [-8.29, 6.19, 28.12], [-10.33, 8.26, 7.3], [-0.0, 2.06, 8.86], [-8.26, 12.39, 10.1], [2.06, 2.07, 10.1], [-10.33, 8.26, 11.37], [0.0, 2.07, 12.83], [-10.33, 8.26, 14.96], [0.0, 2.07, 16.45], [0.0, 0.0, 17.73], [-10.33, 10.33, 17.73], [-10.33, 8.26, 19.01], [0.0, 2.07, 20.5], [-10.33, 8.26, 22.63], [-0.0, 2.08, 24.12], [-0.01, 0.03, 25.39], [2.06, 2.09, 25.39], [-10.32, 8.26, 26.62], [0.05, 2.06, 28.29], [2.06, 4.13, 7.3], [-0.0, 6.2, 8.86], [0.0, 4.13, 10.1], [-2.07, 2.07, 10.1], [2.06, 4.13, 11.37], [0.0, 6.2, 12.83], [2.07, 4.13, 14.96], [0.0, 6.2, 16.45], [0.0, 4.13, 17.73], [-2.07, 2.07, 17.73], [2.07, 4.13, 19.01], [0.0, 6.2, 20.5], [2.07, 4.13, 22.63], [0.0, 6.19, 24.13], [0.0, 4.13, 25.42], [-2.06, 2.07, 25.43], [2.07, 4.14, 26.67], [-0.01, 6.21, 28.3], [-1.98, 6.64, 43.13], [-2.01, 5.18, 41.86], [-2.89, 3.48, 41.13], [-0.69, 5.6, 40.56], [-4.06, 3.13, 39.49], [-2.6, 2.04, 38.5], [-1.27, 6.85, 38.11], [-1.98, 5.2, 37.04], [-2.72, 3.56, 36.01], [-0.7, 5.62, 35.61], [-3.99, 3.05, 34.58], [-2.5, 2.11, 33.49], [-1.06, 6.97, 32.94], [-1.88, 5.13, 32.33], [-1.78, 3.89, 30.81], [-6.8, 5.26, 43.13], [-2.7, 7.93, 41.86], [-3.58, 6.24, 41.13], [-5.51, 4.22, 40.56], [-4.75, 5.88, 39.49], [-3.29, 4.79, 38.5], [-6.09, 5.47, 38.11], [-2.67, 7.95, 37.04], [-3.4, 6.28, 36.0], [-5.47, 4.24, 35.54], [-4.74, 5.98, 34.58], [-3.27, 4.81, 33.56], [-5.85, 5.49, 32.93], [-2.66, 7.95, 32.14], [-2.79, 6.42, 31.09], [-8.18, 10.77, 43.13], [-8.21, 9.31, 41.86], [-9.09, 7.61, 41.13], [-6.89, 9.73, 40.56], [-10.26, 7.26, 39.49], [-8.8, 6.17, 38.5], [-7.47, 10.98, 38.11], [-8.17, 9.33, 37.04], [-8.93, 7.67, 36.0], [-6.84, 9.72, 35.54], [-10.26, 7.36, 34.57], [-8.77, 6.2, 33.58], [-7.33, 11.06, 32.91], [-8.06, 9.24, 32.16], [-7.88, 7.86, 30.85], [-7.49, 8.02, 43.13], [-7.52, 6.55, 41.86], [-4.27, 8.99, 41.13], [-6.2, 6.97, 40.56], [-5.44, 8.63, 39.49], [-3.98, 7.54, 38.5], [-6.78, 8.23, 38.11], [-7.49, 6.58, 37.04], [-4.07, 9.08, 36.0], [-6.2, 6.96, 35.61], [-5.35, 8.55, 34.63], [-3.89, 7.57, 33.5], [-6.48, 8.41, 32.99], [-7.42, 6.68, 32.35], [-7.65, 5.13, 31.12], [-0.6, 1.13, 43.13], [3.5, 3.8, 41.86], [-9.77, 10.37, 41.13], [-11.71, 8.35, 40.56], [1.45, 1.75, 39.49], [-9.49, 8.92, 38.5], [0.11, 1.34, 38.11], [3.53, 3.82, 37.04], [-9.62, 10.39, 36.02], [-11.75, 8.32, 35.57], [1.48, 1.64, 34.58], [-9.42, 8.92, 33.48], [0.26, 1.35, 32.92], [3.38, 3.8, 32.27], [-9.24, 10.53, 31.23], [-1.29, 3.89, 43.13], [-1.32, 2.42, 41.86], [1.93, 4.86, 41.13], [-0.0, 2.84, 40.56], [0.76, 4.5, 39.49], [2.22, 3.41, 38.5], [-0.58, 4.09, 38.11], [-1.29, 2.45, 37.04], [2.11, 4.9, 36.02], [0.04, 2.86, 35.53], [0.78, 4.65, 34.61], [2.22, 3.41, 33.67], [-0.24, 4.11, 32.97], [-1.22, 2.59, 32.11], [2.48, 5.02, 31.19]], "largest_force_eV_per_A": 0.046}, "notes_on_the_results": {"warnings": ["The Fermi level has reached r²SCAN's own conduction band, whose carriers hold it back, so the barriers are less sure. The edges are read just behind the relaxed atoms.", "A negative barrier's size isn't reliable, since the edges were corrected after the charge had settled, and the k-mesh misses the band's extremum. It means that there is little or no barrier, and that the other is about the gap."]}, "run_times": ["structure search with the learned potential PET-MAD and D3 (180 atoms): 271 s on 16 vCPUs (Intel Xeon).", "r²SCAN+rVV10 potentials and edges of a bulk crystal in our DFT code (6 atoms): 5 s on 16 vCPUs (AMD EPYC).", "HSE06 band edges of a bulk crystal in our DFT code (6 atoms): 14 s on 16 vCPUs (AMD EPYC).", "r²SCAN+rVV10 relaxation of a slab in our DFT code, 3 runs (90 to 180 atoms): 95 to 1,723 s each on 16 vCPUs (AMD EPYC, Intel Xeon).", "r²SCAN+rVV10 single point of a slab in our DFT code, 3 runs (90 to 180 atoms): 72 to 458 s each on 16 vCPUs (Intel Xeon)."]}